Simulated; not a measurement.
{"property": "nucleation of a metal on a surface: a small cluster, flat against heaped", "metal": "Ru", "atoms": 2, "substrate": "monolayer 1T-SnS₂", "series": ["Ru clusters on monolayer 1T-SnS₂, by the number of atoms", "Clusters of 2 atoms on monolayer 1T-SnS₂, by the metal", "Clusters of 2 Ru atoms, by the substrate"], "slab": "It's one free-standing layer. Its cell has 48 atoms.", "method": "Plane-wave PAW DFT, with a dipole correction, a 2×2 k-mesh and 0.03 eV of Gaussian smearing, from which the energies are extrapolated to none. r²SCAN+rVV10 (cutoff 450 eV) chose the structures. PBEsol (420 eV) and rev-vdW-DF2 (420 eV) relaxed those again wherever they give a value, with no wider search. Each of these has its own lattice constant. HSE06+D3(BJ) (420 eV) gives single points on r²SCAN+rVV10's structures. In the DFT code each final energy had a search for lower electronic states with collinear spins, which doesn't try every magnetic order. There is no spin–orbit, zero-point or thermal term, and no vibrations were calculated. The free atom is in each method's lowest state, which needn't be the real atom's.", "search": "The learned potentials PET-MAD-S v1.6.0 and PET-OMat-S v1.0.0 (with D3) and a third one relaxed 350 random, grown and altered starts, and any that split or came within 4.3 Å of its periodic image was dropped. r²SCAN+rVV10 at 450 eV on a 1×1 k-mesh shifted off Γ began to relax 14 of their low structures, and went on with 7, of which 6 had the full settings. A potential also chose some of the relaxations' steps, but every structure here ends on DFT's own forces (at most 0.06 eV/Å, or 0.08 in the other relaxed methods).", "definitions": "A cluster is heaped if an atom sits on top of others, or stands over 1.2 Å above one and clearly further from the slab, so an upright one counts. Any other is called flat, and can be tilted, puckered or even three-dimensional. Either may be a saddle. One under which a bond of the slab has parted counts apart, as reacted. Reactions, alloying and defects weren't searched for. But for their difference, the energies are of the lower of flat and heaped, and a positive binding is a gain.", "known_errors": "This method missed our own marks against measurements. In r²SCAN+rVV10, dimers' binding on metals had a median error of 47% (0.09 eV; always guessing the measured median gives 34%), too strong in 6 of 14, with the right sign in 10 of 11 changes over 0.1 eV. Lone atoms' binding, nearly all on metals, had a median error of 26% (0.53 eV; always guessing the measured median gives 15%), too strong in 21 of 26, with the right sign in 48 of 62 changes over 0.1 eV. Whether the flat cluster of six is the lower gave the observed wetting in 50 of 59 pairs, and wrongly said 'wets' in 9 and 'does not wet' in 0, while guessing that metals alone are wetted gets 50. No nitride, silica or passivated face was among these. A search of twice the effort from another seed, on 25 random pairs of this sort, ended over 0.1 eV lower for 8 of 129 structures and as much higher for 1 (by at most 1.2 eV, or 11% of that one's binding against free atoms). It found 6 forms that the first hadn't, and missed 3. With a denser mesh (and a metal one layer thicker) or a wider sheet, the binding per atom of 12 clusters of four against free atoms moved by at most 0.09 eV (2%). Heaped less flat moved by at most 0.11 eV (10% of its mean size), but for one case whose new search missed the lowest heap, by 2.0 eV.", "doubts": ["Some of these results are doubtful; see the notes after them."], "changes_of_form": ["In PBEsol the flat cluster fell apart.", "In rev-vdW-DF2 the flat cluster fell apart.", "The methods' values for the flat cluster are of unlike magnetic states, whose atoms' moments sum to 3.3 μB in r²SCAN+rVV10, 0.0 μB in PBEsol, 0.0 μB in rev-vdW-DF2 and 3.6 μB in HSE06+D3(BJ)."], "structures_in_r²SCAN+rVV10": {"surface_cell_ang": [[14.62, 0.0], [7.31, 12.66]], "flat": {"shape": "a line", "raised_atoms": 0, "distances_between_neighbours_ang": [2.46], "each_atom's_nearest_in_the_slab_ang": ["S 2.27, S 2.31", "S 2.28, S 2.32"], "heights_over_the_clean_slab's_highest_atom_but_H_ang": [1.22, 1.23], "largest_move_of_a_slab_atom_but_H_ang": 0.62, "bader_charge_e": 0.88, "atoms'_Hirshfeld_moments_muB": [1.6, 1.7], "moment_of_the_cell_muB": 4.0, "highest_filled_and_lowest_empty_level_on_the_mesh_from_the_vacuum_eV": [-5.0, -4.75], "binding_within_the_cluster_lifted_off_and_frozen_eV": 2.48, "binding_of_that_frozen_cluster_to_the_slab_eV": 4.33, "distance_to_its_periodic_image_ang": 12.2, "atoms_from_its_middle_ang": ["Ru -0.61 1.07 0.00", "Ru 0.61 -1.07 0.00"], "nearest_slab_atoms_ang": ["S 0.93 0.53 -1.59", "S -2.40 0.53 -1.36", "S -0.73 -2.37 -1.36", "S -0.76 3.47 -1.18", "S 2.64 -2.42 -1.18"]}, "heaped": {"shape": "a line", "raised_atoms": 1, "distances_between_neighbours_ang": [2.25], "each_atom's_nearest_in_the_slab_ang": ["S 2.14", "S 2.28, S 2.28, S 2.28, Sn 2.59"], "heights_over_the_clean_slab's_highest_atom_but_H_ang": [2.08, 0.4], "largest_move_of_a_slab_atom_but_H_ang": 0.72, "bader_charge_e": 0.55, "atoms'_Hirshfeld_moments_muB": [0.0, 0.0], "moment_of_the_cell_muB": 0.0, "highest_filled_and_lowest_empty_level_on_the_mesh_from_the_vacuum_eV": [-5.03, -4.5], "binding_within_the_cluster_lifted_off_and_frozen_eV": 2.83, "binding_of_that_frozen_cluster_to_the_slab_eV": 4.6, "distance_to_its_periodic_image_ang": 13.4, "atoms_from_its_middle_ang": ["Ru -0.65 0.37 0.84", "Ru 0.65 -0.37 -0.84"], "nearest_slab_atoms_ang": ["S -1.31 0.76 -1.16", "S 0.80 -2.62 -1.18", "S 2.68 0.62 -1.18", "Sn 0.76 -0.43 -3.43"]}, "reacted": {"shape": "a line", "distances_between_neighbours_ang": [2.63], "each_atom's_nearest_in_the_slab_ang": ["S 2.26, S 2.29, S 2.30", "S 2.30, S 2.31, S 2.31, Sn 2.56, Sn 2.62"], "heights_over_the_clean_slab's_highest_atom_but_H_ang": [0.19, -0.48], "slab_bonds_parted": {"S–Sn": 4}, "largest_move_of_a_slab_atom_but_H_ang": 1.27, "bader_charge_e": 0.56, "atoms'_Hirshfeld_moments_muB": [0.0, 0.0], "moment_of_the_cell_muB": 0.0, "highest_filled_and_lowest_empty_level_on_the_mesh_from_the_vacuum_eV": [-5.79, -5.21], "distance_to_its_periodic_image_ang": 12.3, "atoms_from_its_middle_ang": ["Ru 0.22 -1.25 0.33", "Ru -0.22 1.25 -0.33"], "nearest_slab_atoms_ang": ["S -1.80 -0.25 0.45", "S -0.47 -3.44 0.35", "S 1.78 0.44 0.44", "S -0.02 3.41 0.43", "Sn -2.25 2.33 -1.47", "Sn 1.26 2.07 -2.33", "Sn -0.19 -0.84 -2.23", "S 2.60 -2.59 0.47"]}}, "states_in_HSE06+D3(BJ)": {"flat": {"moment_of_the_cell_muB": 4.0, "highest_filled_and_lowest_empty_level_on_the_mesh_from_the_vacuum_eV": [-5.03, -4.58]}, "heaped": {"moment_of_the_cell_muB": 0.0, "highest_filled_and_lowest_empty_level_on_the_mesh_from_the_vacuum_eV": [-5.33, -4.33]}, "clean slab": {"band_edges_from_the_vacuum_on_a_3x3_mesh_through_Gamma_eV": [-7.41, -4.94]}}, "lone_adatom": {"binding_against_the_free_atom_eV": {"r²SCAN+rVV10": 4.8, "PBEsol": 6.16, "rev-vdW-DF2": 5.66, "HSE06+D3(BJ)": 4.42}, "in_r²SCAN+rVV10": {"each_atom's_nearest_in_the_slab_ang": ["S 2.22, S 2.25, S 2.25, Sn 2.47"], "heights_over_the_clean_slab's_highest_atom_but_H_ang": [0.15], "largest_move_of_a_slab_atom_but_H_ang": 0.85, "bader_charge_e": 0.35, "atoms'_Hirshfeld_moments_muB": [0.0], "moment_of_the_cell_muB": 0.0, "highest_filled_and_lowest_empty_level_on_the_mesh_from_the_vacuum_eV": [-5.67, -5.18]}}, "free_atom's_unpaired_electrons": {"r²SCAN+rVV10": 4.0, "PBEsol": 4.0, "rev-vdW-DF2": 4.0, "HSE06+D3(BJ)": 4.0}, "bulk_metal_cohesive_energy_eV": {"r²SCAN+rVV10": 6.67, "PBEsol": 7.77, "rev-vdW-DF2": 7.16}, "clean_slab_in_r²SCAN+rVV10": {"band_edges_from_the_vacuum_on_a_3x3_mesh_through_Gamma_eV": [-7.12, -5.16]}, "notes_on_the_results": {"doubts": ["With 2 Ru, a flat structure that was about 3.6 eV lower on the rough settings didn't keep that form as it was relaxed further. So the flat one that is left lies high, and the energies that would rest on it are left out.", "With 2 Ru a reacted structure lies lower in r²SCAN+rVV10, so the intact ones that the energies use are only metastable."]}, "run_times": ["relaxations with a learned potential, and not DFT, 6 runs (49 to 50 atoms): 1 to 12 s each on one shared H100.", "search for a cluster's structures on the learned potential PET-MAD-S v1.6.0, 2 runs (49 to 50 atoms): 100 to 199 s each on 8 vCPUs (Intel Xeon).", "search for a cluster's structures on the learned potential PET-OMat-S v1.0.0, 2 runs (49 to 50 atoms): 81 to 202 s each on 8 vCPUs (Intel Xeon).", "r²SCAN+rVV10 points of a first look at a cluster, in the DFT code, 4 runs (49 to 50 atoms): 102 to 817 s each on 8 vCPUs (AMD EPYC, Intel Xeon).", "r²SCAN+rVV10 points of a first look at a cluster (first steps chosen on PET-MAD-S v1.6.0, corrected to them), in the DFT code, 8 runs (49 to 50 atoms): 180 to 814 s each on 8 vCPUs (AMD EPYC, AMD EPYC 9755, Intel Xeon).", "r²SCAN+rVV10 points of a first look at a cluster (first steps chosen on PET-OMat-S v1.0.0, corrected to them), in the DFT code, 6 runs (49 to 50 atoms): 164 to 760 s each on 8 vCPUs (AMD EPYC, Intel Xeon).", "r²SCAN+rVV10 points that relax a cluster, in the DFT code, 2 runs (49 to 50 atoms): 91 to 230 s each on 8 vCPUs (AMD EPYC 9755, Intel Xeon).", "r²SCAN+rVV10 points that relax a cluster (first steps chosen on PET-MAD-S v1.6.0, corrected to them), in the DFT code, 4 runs (50 atoms): 91 to 1,166 s each on 8 vCPUs (Intel Xeon).", "r²SCAN+rVV10 points that relax a cluster (first steps chosen on PET-OMat-S v1.0.0, corrected to them), in the DFT code, 3 runs (49 to 50 atoms): 75 to 250 s each on 8 vCPUs (AMD EPYC, AMD EPYC 9755, Intel Xeon).", "r²SCAN+rVV10 points that relax a cluster, with the search for lower states (first steps chosen on PET-OMat-S v1.0.0, corrected to them), in the DFT code, 2 runs (50 atoms): 635 to 733 s each on 16 vCPUs (AMD EPYC, Intel Xeon).", "r²SCAN+rVV10 points that relax a cluster, with the search for lower states, in the DFT code, 2 runs (49 to 50 atoms): 622 to 944 s each on 16 vCPUs (AMD EPYC, Intel Xeon).", "r²SCAN+rVV10 points that relax a cluster, with the search for lower states (first steps chosen on PET-MAD-S v1.6.0, corrected to them), in the DFT code, 4 runs (50 atoms): 672 to 1,162 s each on 16 vCPUs (AMD EPYC, Intel Xeon).", "PBEsol points that relax a cluster, with the search for lower states (first steps chosen on PET-MAD-S v1.6.0, corrected to them), in the DFT code, 2 runs (50 atoms): 243 to 247 s each on 16 vCPUs (AMD EPYC, Intel Xeon).", "rev-vdW-DF2 points that relax a cluster, with the search for lower states (first steps chosen on PET-MAD-S v1.6.0, corrected to them), in the DFT code, 2 runs (50 atoms): 147 to 429 s each on 16 vCPUs (AMD EPYC).", "HSE06+D3(BJ) single point of a cluster on its slab, with the search for lower states, in the DFT code, 3 runs (49 to 50 atoms): 476 to 1,904 s each on 32 vCPUs (AMD EPYC, AMD EPYC 9755, Intel Xeon).", "r²SCAN+rVV10 single points of a cluster lifted off its slab, with the search for lower states, in the DFT code, 2 runs (2 atoms): 66 to 125 s each on 8 vCPUs (AMD EPYC).", "r²SCAN+rVV10 scan of a sheet's lattice constant in the DFT code (3 atoms): 14 s on 8 vCPUs (AMD EPYC).", "r²SCAN+rVV10 relaxation of a clean slab (48 atoms): 75 s on 16 vCPUs (AMD EPYC).", "test of whether clusters break a slab's bonds, on the learned potential PET-MAD-S v1.6.0 (52 atoms): 124 s on 4 vCPUs (AMD EPYC).", "test of whether clusters break a slab's bonds, on the learned potential PET-OMat-S v1.0.0 (52 atoms): 181 s on 4 vCPUs (AMD EPYC).", "drawing of a cluster's random starts, 14 runs (49 to 54 atoms): 1 to 4 s each on 4 vCPUs (AMD EPYC, Intel Xeon).", "PBEsol scan of a sheet's lattice constant in the DFT code (3 atoms): 15 s on 8 vCPUs (AMD EPYC).", "PBEsol relaxation of a clean slab, 2 runs (48 atoms): 13 to 287 s each on 16 vCPUs (AMD EPYC, Intel Xeon).", "PBEsol points that relax a cluster, with the search for lower states, in the DFT code (49 atoms): 268 s on 16 vCPUs (Intel Xeon).", "rev-vdW-DF2 scan of a sheet's lattice constant in the DFT code (3 atoms): 21 s on 8 vCPUs (AMD EPYC).", "rev-vdW-DF2 relaxation of a clean slab, 2 runs (48 atoms): 18 to 114 s each on 16 vCPUs (AMD EPYC, Intel Xeon 6975P-C).", "rev-vdW-DF2 points that relax a cluster, with the search for lower states, in the DFT code (49 atoms): 139 s on 16 vCPUs (Intel Xeon).", "r²SCAN+rVV10 single point of a clean slab, with the search for lower states, in the DFT code (48 atoms): 62 s on 16 vCPUs (AMD EPYC).", "r²SCAN+rVV10 states of a free atom in the DFT code (1 atoms): 40 s on 8 vCPUs (AMD EPYC).", "r²SCAN+rVV10 relaxation of a bulk metal in the DFT code (2 atoms): 12 s on 8 vCPUs (AMD EPYC).", "r²SCAN+rVV10 single point of a clean slab, for its band edges, in the DFT code (48 atoms): 9 s on one H200.", "PBEsol single point of a clean slab, with the search for lower states, in the DFT code (48 atoms): 36 s on 16 vCPUs (AMD EPYC).", "PBEsol states of a free atom in the DFT code (1 atoms): 14 s on 8 vCPUs (AMD EPYC).", "PBEsol relaxation of a bulk metal in the DFT code (2 atoms): 8 s on 8 vCPUs (AMD EPYC).", "rev-vdW-DF2 single point of a clean slab, with the search for lower states, in the DFT code (48 atoms): 49 s on 16 vCPUs (AMD EPYC).", "rev-vdW-DF2 states of a free atom in the DFT code (1 atoms): 24 s on 8 vCPUs (AMD EPYC).", "rev-vdW-DF2 relaxation of a bulk metal in the DFT code (2 atoms): 9 s on 8 vCPUs (AMD EPYC).", "HSE06+D3(BJ) single point of a clean slab, with the search for lower states, in the DFT code (48 atoms): 22 s on one H200.", "HSE06+D3(BJ) states of a free atom in the DFT code (1 atoms): 29 s on 8 vCPUs (AMD EPYC).", "HSE06+D3(BJ) single point of a clean slab, for its band edges, in the DFT code (48 atoms): 7 s on one H200."]}